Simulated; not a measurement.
{"formula": "FrMgGaF6", "space_group": "Imma", "property": "Bader charges", "method": {"name": "r²SCAN, with Bader's analysis of the density", "program": "our DFT code", "known_error": "In our tests on over 100 crystals, our DFT code's and VASP's mean charges of an element differed by 0.01 e in the median, and by about 0.3 e at most, in perchlorates, where our DFT code's match a calculation with all the electrons."}, "notes": ["Sites are numbered by element in the order of the structure's list, and are given only where an element's atoms differ by 0.05 e or more.", "A Bader charge is not an oxidation state: in a salt it's usually smaller, and in an alloy it also counts how the atoms share the space.", "Our own script averages the atoms' charges, and gives any maximum of the density on a bond between two like atoms of a non-metal or metalloid to those atoms.", "The values leave out spin–orbit coupling.", "The remaining notes are on the crystal's structure and ground state.", "Nearly all the compounds of Fr from which the hull is built are copies of like elements' compounds, so a missing competing phase is likelier than usual.", "The gap of a halide in r²SCAN is typically 25 to 35% too narrow, by our tests."], "values": {"mean_charges_e": {"Fr": 0.96, "Mg": 1.8, "Ga": 2.22, "F": -0.83}, "charges_of_unlike_sites_e": {"F1": -0.9, "F2": -0.79, "F3": -0.82}, "mean_basin_volumes_Å3": {"Fr": 39.5, "Mg": 4.5, "Ga": 6.4, "F": 14.3}}, "structure": {"cell": {"a": 7.264, "b": 7.289, "c": 10.274}, "sites": [["Fr", "4e", 0, 0.25, 0.6193], ["Mg", "4c", 0.25, 0.25, 0.25], ["Ga", "4a", 0, 0, 0], ["F", "4e", 0, 0.25, 0.3183], ["F", "4e", 0, 0.25, 0.937], ["F", "16j", 0.184, 0.054, 0.1216]], "relaxed_in": "r²SCAN", "starting_structure": "a guess, made by putting other elements into another crystal's structure, with its cell estimated from like compounds, by learned potentials and a fit to DFT's volumes"}, "ground_state": {"method": "r²SCAN", "program": "our DFT code", "energy_above_hull_meV_per_atom": 0, "magnetic_order": "none"}, "run_times": {"this_property": ["Our DFT code, r²SCAN single point with Bader charges (18 atoms, 5×5×5 k-mesh): 44 s on 4 vCPUs (Intel Xeon)."]}}